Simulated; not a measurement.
{"material": "I4₁/amd YSi₂(001) on P6₃/mmc WSe₂(0001)", "family": "metals on semiconductors and insulators", "design": {"substrate": "WSe2", "film": "YSi2", "fit": 1}, "method": "One abrupt interface between two stoichiometric slabs in vacuum, at 0 K, with the film strained to the substrate. Indices are on the axes of each space group's standard setting. Each crystal was relaxed beforehand in r²SCAN+rVV10 in VASP. The learned potential PET-MAD ranked its faces and endings, and with D3 chose the arrangement, and but for magnetic metals and some other magnets set the film's thinning and inner displacements and each slab's far face, which DFT holds as they are. r²SCAN+rVV10 in our DFT code (PAW, 480 eV, dipole correction) relaxed up to 6 Å on each side of the interface, and the same atoms of each slab alone, for up to three pairs of endings. The values are those of the pair with the highest work of separation less the cost of its two cuts, which is the potential's less what the bare slabs gain in DFT. Band edges are those of the unstrained bulk crystals in HSE06, plus any spin–orbit shift from r²SCAN in VASP, lined up by the atoms' potentials in each slab's middle, and followed to the interface along any field there.", "check_against_measurements": {"summary": "The barriers were compared with published measurements on 249 pairs, whatever face was measured and with a pair's two barriers related by its measured gap, and were 0.45 eV off for electrons and 0.53 for holes (root mean square), with the largest misses on wide gaps. Their differences between two substrates under one metal beat predicting none, though for electrons only narrowly without the gaps of over 5 eV, but those between two metals on one substrate didn't: they were 0.44 eV off against 0.38, though 70% of those measured at 0.2 eV or more had the right sign. The works were compared with those of 62 pairs, mostly from liquid drops on ceramics or glass and then raised by 28% (the median by which the solid metals' calculated surface energies exceed their liquids' measured surface tensions), and were 0.76 J/m² too high on average, most of all on nitrides, SiC and diamond, and their differences were worse than predicting none (1.04 against 0.54 J/m²). The dipole is unchecked. Where two metals' barriers were calculated to differ by 0.65 eV or more, the measured difference was typically a third of that, so a ranking of metals is the calculation's, and may not hold in real contacts. The 25 electron barriers that were calculated at 0.6 eV or less, with 1.5 eV or more for holes, were 0.5 eV too low on average. About a fifth of the library was added after this comparison: most of its magnets, ordered alloys and semimetals, every crystal of over 24 atoms, and those with Pr, Nd or a noble gas. Eleven electron barriers with those metals, seven of them Cr's, were then 0.77 eV off, or 0.43 without Cr on BN, which was 2.2 eV too low. Three more were stopped unfinished.", "properties": {"electron barrier": {"bar": "missed, with an error in a change of substrate of 0.63 eV, against a bar of 0.40 and 1.31 for predicting no change", "least_change_taken_as_resolved": "0.65 eV"}, "hole barrier": {"bar": "missed, with an error in a change of substrate of 0.80 eV, against a bar of 0.40 and 1.71 for predicting no change", "least_change_taken_as_resolved": "0.8 eV"}}, "failed": {"a barrier's change between two metals on one substrate": "an error of 0.44 eV, against a bar of 0.40 and 0.38 for predicting no change", "work of separation": "an error in a change of 1.04 J/m², against a bar of 0.45 and 0.54 for predicting no change"}}, "known_limit": "Against measurements of liquid metals on crystals with a gap, this method's works of separation did worse than predicting no change. They are those of ideal, clean faces, and can be many times the measured ones, above all on diamond, SiC and nitrides.", "warnings": ["Nothing tests how far the two crystals would react in time, or whether this interface could be grown. Other faces, endings or oxygen contents can give very different values."], "substrate": {"formula": "WSe2", "space_group": "P6_3/mmc", "lattice_lengths_A": [3.299, 3.299, 13.083], "face": "(0001)", "cells_in_the_ending": 1, "outer_planes_before_relaxing": "Se, W at 1.7 Å", "on_the_relaxed_bare_face": "each element's outermost atom lies at a depth of 0.0 Å for Se and 1.7 Å for W", "hse06_gap_eV": 1.42, "r2scan_rvv10_gap_without_spin_orbit_coupling_eV": 1.12, "spin_orbit_coupling_included": true, "bare_ionisation_energy_eV": 5.12, "bare_electron_affinity_eV": 3.7}, "film": {"formula": "YSi2", "space_group": "I4_1/amd", "lattice_lengths_A": [3.953, 3.953, 14.593], "face": "(001)", "cells_in_the_ending": 1, "outer_planes_before_relaxing": "Si, Y at 1.2 Å, Si at 2.4 Å", "on_the_relaxed_bare_face": "each element's outermost atom lies at a depth of 0.0 Å for Si and 1.1 Å for Y", "note": "The lattice lengths are the unstrained crystal's, and the bare levels the strained film's.", "bare_work_function_eV": 4.55}, "fit": "3 cells of YSi₂(001) on 5 of WSe₂(0001), with [1-10] along [1-100], in 47.1 Å² and 96 atoms; the film is strained by +2.2% and −1.6% in the plane and −0.2% along its normal", "values": {"electron_barrier_eV": 0.66, "hole_barrier_eV": 0.76, "work_of_separation_J_per_m2": 0.34, "shortest_distance_across_A": 3.15, "interface_dipole_eV": 0.2}, "standard_errors": {}, "definitions": {"electron_barrier_eV": "The substrate's conduction edge less the Fermi level.", "hole_barrier_eV": "The Fermi level less the substrate's valence edge.", "work_of_separation_J_per_m2": "The energy to part the interface into two relaxed slabs, with the film still strained.", "shortest_distance_across_A": "The shortest distance between an atom of the substrate and one of the film.", "interface_dipole_eV": "How far joining raises the film's levels against the substrate's, from where a common vacuum level puts them."}, "search": ["the learned potential PET-MAD, with D3's dispersion, relaxed 32 placings, and has a work of separation of 0.45 J/m² for this one", "WSe₂ ends, before relaxing and in one cell of its face, in Se, W at 1.7 Å", "YSi₂ ends, before relaxing and in one cell of its face, in Si, Y at 1.2 Å, Si at 2.4 Å"], "other_endings": [], "bonding": "shortest distance across 3.15 Å (Si–Se, the film's atom first); contacts within 1.17 times their covalent radii and 0.7 Å of both atoms' shortest: none", "structure": {"cell_A": [[0.0, 5.715, 0.0], [-8.248, -2.857, 0.0], [0.0, 0.0, 53.76]], "symbols": "Se W Se Se W Se Se W Se Se W Se Se W Se Se W Se Se W Se Se W Se Se W Se Se W Se Se W Se Se W Se Se W Se Se W Se Se W Se Se W Se Se W Se Se W Se Se W Se Se W Se Si Y Si Si Y Si Si Y Si Si Y Si Si Y Si Si Y Si Si Y Si Si Y Si Si Y Si Si Y Si Si Y Si Si Y Si", "substrate_atoms": 60, "positions_from_the_learned_potential_A": [[-4.94, 0.95, 7.39], [-6.59, 1.9, 9.05], [-4.95, 0.95, 10.71], [-6.6, 1.9, 14.03], [-4.95, 0.95, 15.69], [-6.6, 1.9, 17.36], [-4.95, 0.95, 20.57], [-6.6, 1.9, 22.24], [-4.95, 0.95, 23.9], [-6.63, 1.9, 27.2], [-4.97, 0.95, 28.85], [-6.62, 1.91, 30.5], [-1.64, 0.95, 7.39], [-3.3, 1.9, 9.05], [-1.65, 0.95, 10.71], [-3.3, 1.9, 14.03], [-1.65, 0.95, 15.69], [-3.3, 1.9, 17.36], [-1.65, 0.95, 20.57], [-3.3, 1.9, 22.24], [-1.65, 0.95, 23.9], [-3.31, 1.91, 27.21], [-1.68, 0.95, 28.89], [-3.34, 1.91, 30.54], [-3.29, 3.8, 7.39], [-4.95, -0.96, 9.05], [-3.3, 3.8, 10.71], [-4.95, -0.95, 14.03], [-3.3, 3.81, 15.69], [-4.95, -0.95, 17.36], [-3.3, 3.81, 20.57], [-4.95, -0.95, 22.24], [-3.3, 3.81, 23.9], [-4.97, -0.96, 27.2], [-3.32, 3.81, 28.87], [-4.98, -0.95, 30.51], [-6.59, -1.91, 7.39], [-8.24, -0.96, 9.05], [-6.59, -1.91, 10.71], [-0.0, 1.9, 14.03], [-6.6, -1.9, 15.69], [-0.0, 1.9, 17.36], [-6.6, -1.9, 20.57], [-0.0, 1.9, 22.24], [-6.6, -1.9, 23.9], [-0.04, 1.9, 27.21], [-6.63, -1.9, 28.85], [-0.01, 1.91, 30.54], [-8.24, 0.95, 7.39], [-1.65, 4.76, 9.05], [-8.24, 0.95, 10.71], [-1.65, 4.76, 14.03], [-0.0, 3.81, 15.69], [-1.65, 4.76, 17.36], [-0.0, 3.81, 20.57], [-1.65, 4.76, 22.24], [-0.0, 3.81, 23.9], [-1.67, 4.77, 27.21], [-0.03, 3.81, 28.87], [-1.67, 4.76, 30.56], [-2.93, 3.4, 46.37], [-0.18, 3.41, 45.28], [-2.93, 3.41, 44.09], [-1.55, 4.84, 42.84], [-1.55, 1.98, 41.65], [-1.55, 4.84, 40.53], [-0.19, 3.4, 39.29], [-2.93, 3.4, 38.17], [-0.19, 3.41, 36.99], [-1.56, 1.98, 35.76], [-1.55, 4.83, 34.46], [-1.55, 1.97, 33.47], [-0.18, 0.54, 46.37], [-5.68, 3.41, 45.28], [-0.18, 0.55, 44.09], [-7.05, -0.88, 42.84], [-7.05, 1.98, 41.65], [-7.05, -0.88, 40.53], [-5.69, 3.4, 39.29], [-0.18, 0.55, 38.17], [-5.68, 3.4, 36.99], [-7.07, 1.98, 35.74], [-7.05, -0.88, 34.56], [-7.04, 1.97, 33.43], [-5.68, 0.54, 46.37], [-2.93, 0.55, 45.28], [-5.68, 0.55, 44.09], [-4.3, 1.98, 42.84], [-4.3, -0.88, 41.65], [-4.3, 1.98, 40.53], [-2.94, 0.54, 39.29], [-5.68, 0.55, 38.16], [-2.93, 0.54, 36.99], [-4.29, -0.9, 35.75], [-4.31, 1.96, 34.53], [-4.33, -0.9, 33.43]], "relaxed_positions_A": [[-4.94, 0.95, 7.39], [-6.59, 1.9, 9.05], [-4.95, 0.95, 10.71], [-6.6, 1.9, 14.03], [-4.95, 0.95, 15.69], [-6.6, 1.9, 17.36], [-4.95, 0.95, 20.57], [-6.6, 1.9, 22.24], [-4.95, 0.95, 23.9], [-6.62, 1.9, 27.11], [-4.96, 0.95, 28.77], [-6.61, 1.91, 30.43], [-1.64, 0.95, 7.39], [-3.3, 1.9, 9.05], [-1.65, 0.95, 10.71], [-3.3, 1.9, 14.03], [-1.65, 0.95, 15.69], [-3.3, 1.9, 17.36], [-1.65, 0.95, 20.57], [-3.3, 1.9, 22.24], [-1.65, 0.95, 23.9], [-3.3, 1.91, 27.12], [-1.67, 0.95, 28.8], [-3.33, 1.9, 30.46], [-3.29, 3.8, 7.39], [-4.95, -0.96, 9.05], [-3.3, 3.8, 10.71], [-4.95, -0.95, 14.03], [-3.3, 3.81, 15.69], [-4.95, -0.95, 17.36], [-3.3, 3.81, 20.57], [-4.95, -0.95, 22.24], [-3.3, 3.81, 23.9], [-4.96, -0.96, 27.11], [-3.31, 3.81, 28.79], [-4.97, -0.95, 30.43], [-6.59, -1.91, 7.39], [-8.24, -0.96, 9.05], [-6.59, -1.91, 10.71], [0.0, 1.9, 14.03], [-6.6, -1.9, 15.69], [0.0, 1.9, 17.36], [-6.6, -1.9, 20.57], [0.0, 1.9, 22.24], [-6.6, -1.9, 23.9], [-0.03, 1.91, 27.12], [-6.62, -1.9, 28.77], [0.0, 1.91, 30.45], [-8.24, 0.95, 7.39], [-1.65, 4.76, 9.05], [-8.24, 0.95, 10.71], [-1.65, 4.76, 14.03], [0.0, 3.81, 15.69], [-1.65, 4.76, 17.36], [0.0, 3.81, 20.57], [-1.65, 4.76, 22.24], [0.0, 3.81, 23.9], [-1.67, 4.77, 27.13], [-0.02, 3.81, 28.79], [-1.66, 4.76, 30.48], [-2.93, 3.4, 46.43], [-0.18, 3.4, 45.34], [-2.94, 3.41, 44.15], [-1.55, 4.83, 42.9], [-1.56, 1.98, 41.71], [-1.55, 4.83, 40.59], [-0.19, 3.4, 39.35], [-2.93, 3.4, 38.22], [-0.19, 3.4, 37.04], [-1.56, 1.97, 35.82], [-1.56, 4.83, 34.59], [-1.56, 1.97, 33.55], [-0.18, 0.54, 46.43], [-5.68, 3.4, 45.34], [-0.19, 0.55, 44.15], [-7.05, -0.88, 42.9], [-7.05, 1.98, 41.71], [-7.05, -0.88, 40.59], [-5.69, 3.4, 39.35], [-0.18, 0.54, 38.22], [-5.68, 3.4, 37.04], [-7.06, 1.97, 35.82], [-7.06, -0.88, 34.66], [-7.05, 1.98, 33.55], [-5.68, 0.54, 46.43], [-2.93, 0.54, 45.34], [-5.68, 0.55, 44.15], [-4.3, 1.97, 42.9], [-4.31, -0.88, 41.71], [-4.3, 1.98, 40.59], [-2.94, 0.54, 39.35], [-5.68, 0.54, 38.22], [-2.93, 0.54, 37.05], [-4.3, -0.89, 35.82], [-4.31, 1.97, 34.65], [-4.32, -0.88, 33.55]], "largest_force_eV_per_A": 0.048}, "run_times": ["structure search with the learned potential PET-MAD and D3 (96 atoms): 103 s on 16 vCPUs (Intel Xeon).", "r²SCAN+rVV10 potentials and edges of a bulk crystal in our DFT code (6 atoms): 6 s on 16 vCPUs (AMD EPYC).", "HSE06 band edges of a bulk crystal in our DFT code (6 atoms): 15 s on 16 vCPUs (AMD EPYC).", "r²SCAN+rVV10 relaxation of a slab in our DFT code, 3 runs (36 to 96 atoms): 40 to 558 s each on 16 vCPUs (AMD EPYC, Intel Xeon).", "r²SCAN+rVV10 single point of a slab in our DFT code, 3 runs (36 to 96 atoms): 38 to 197 s each on 16 vCPUs (Intel Xeon)."]}